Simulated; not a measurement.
{"material": "Fm-3m LaS(100) on I-42d MgSiAs₂(001)", "family": "metals on semiconductors and insulators", "design": {"substrate": "MgSiAs2", "film": "LaS", "fit": 1}, "method": "One abrupt interface between two stoichiometric slabs in vacuum, at 0 K, with the film strained to the substrate. Indices are on the axes of each space group's standard setting. Each crystal was relaxed beforehand in r²SCAN+rVV10 in VASP. The learned potential PET-MAD ranked its faces and endings, and with D3 chose the arrangement, and but for magnetic metals and some other magnets set the film's thinning and inner displacements and each slab's far face, which DFT holds as they are. r²SCAN+rVV10 in our DFT code (PAW, 480 eV, dipole correction) relaxed up to 6 Å on each side of the interface, and the same atoms of each slab alone, for up to three pairs of endings. The values are those of the pair with the highest work of separation less the cost of its two cuts, which is the potential's less what the bare slabs gain in DFT. Band edges are those of the unstrained bulk crystals in HSE06, plus any spin–orbit shift from r²SCAN in VASP, lined up by the atoms' potentials in each slab's middle, and followed to the interface along any field there.", "check_against_measurements": {"summary": "The barriers were compared with published measurements on 249 pairs, whatever face was measured and with a pair's two barriers related by its measured gap, and were 0.45 eV off for electrons and 0.53 for holes (root mean square), with the largest misses on wide gaps. Their differences between two substrates under one metal beat predicting none, though for electrons only narrowly without the gaps of over 5 eV, but those between two metals on one substrate didn't: they were 0.44 eV off against 0.38, though 70% of those measured at 0.2 eV or more had the right sign. The works were compared with those of 62 pairs, mostly from liquid drops on ceramics or glass and then raised by 28% (the median by which the solid metals' calculated surface energies exceed their liquids' measured surface tensions), and were 0.76 J/m² too high on average, most of all on nitrides, SiC and diamond, and their differences were worse than predicting none (1.04 against 0.54 J/m²). The dipole is unchecked. Where two metals' barriers were calculated to differ by 0.65 eV or more, the measured difference was typically a third of that, so a ranking of metals is the calculation's, and may not hold in real contacts. The 25 electron barriers that were calculated at 0.6 eV or less, with 1.5 eV or more for holes, were 0.5 eV too low on average. About a fifth of the library was added after this comparison: most of its magnets, ordered alloys and semimetals, every crystal of over 24 atoms, and those with Pr, Nd or a noble gas. Eleven electron barriers with those metals, seven of them Cr's, were then 0.77 eV off, or 0.43 without Cr on BN, which was 2.2 eV too low. Three more were stopped unfinished.", "properties": {"electron barrier": {"bar": "missed, with an error in a change of substrate of 0.63 eV, against a bar of 0.40 and 1.31 for predicting no change", "least_change_taken_as_resolved": "0.65 eV"}, "hole barrier": {"bar": "missed, with an error in a change of substrate of 0.80 eV, against a bar of 0.40 and 1.71 for predicting no change", "least_change_taken_as_resolved": "0.8 eV"}}, "failed": {"a barrier's change between two metals on one substrate": "an error of 0.44 eV, against a bar of 0.40 and 0.38 for predicting no change", "work of separation": "an error in a change of 1.04 J/m², against a bar of 0.45 and 0.54 for predicting no change"}}, "warnings": ["Nothing tests how far the two crystals would react in time, or whether this interface could be grown. Other faces, endings or oxygen contents can give very different values."], "caution": "Some of these results are doubtful; see the notes after them.", "substrate": {"formula": "MgSiAs2", "space_group": "I-42d", "lattice_lengths_A": [5.901, 5.901, 10.67], "face": "(001)", "cells_in_the_ending": 1, "outer_planes_before_relaxing": "As, MgSi at 1.3 Å, As₂ at 2.7 Å (the cut goes through a plane of As₂, and leaves it partly filled, with As)", "on_the_relaxed_bare_face": "each element's outermost atom lies at a depth of 0.0 Å for As, 1.3 Å for Mg and 1.6 Å for Si", "hse06_gap_eV": 1.76, "r2scan_rvv10_gap_without_spin_orbit_coupling_eV": 1.47, "spin_orbit_coupling_included": true, "bare_ionisation_energy_eV": 5.82, "bare_electron_affinity_eV": 4.07}, "film": {"formula": "LaS", "space_group": "Fm-3m", "lattice_lengths_A": [5.866, 5.866, 5.866], "face": "(100)", "cells_in_the_ending": 1, "outer_planes_before_relaxing": "LaS, LaS at 2.9 Å", "on_the_relaxed_bare_face": "each element's outermost atom lies at a depth of 0.0 Å for S and 0.2 Å for La", "note": "The lattice lengths are the unstrained crystal's, and the bare levels the strained film's.", "bare_work_function_eV": 1.96}, "fit": "2 cells of LaS(100) on 1 of MgSiAs₂(001), with [010] along [100], in 34.8 Å² and 52 atoms; the film is strained by +0.6% and +0.6% in the plane and −0.1% along its normal", "values": {"electron_barrier_eV": 1.18, "hole_barrier_eV": 0.58, "work_of_separation_J_per_m2": 1.31, "shortest_distance_across_A": 2.9, "interface_dipole_eV": -3.29}, "standard_errors": {}, "definitions": {"electron_barrier_eV": "The substrate's conduction edge less the Fermi level.", "hole_barrier_eV": "The Fermi level less the substrate's valence edge.", "work_of_separation_J_per_m2": "The energy to part the interface into two relaxed slabs, with the film still strained.", "shortest_distance_across_A": "The shortest distance between an atom of the substrate and one of the film.", "interface_dipole_eV": "How far joining raises the film's levels against the substrate's, from where a common vacuum level puts them."}, "search": ["the learned potential PET-MAD, with D3's dispersion, relaxed 32 placings, and has a work of separation of 1.20 J/m² for this one", "MgSiAs₂ ends, before relaxing and in one cell of its face, in As, MgSi at 1.3 Å, As₂ at 2.7 Å (the cut goes through a plane of As₂, and leaves it partly filled, with As)", "LaS ends, before relaxing and in one cell of its face, in LaS, LaS at 2.9 Å"], "other_endings": [], "bonding": "shortest distance across 2.90 Å (La–As, the film's atom first); contacts within 1.17 times their covalent radii and 0.7 Å of both atoms' shortest: La–As 5.7 per nm² at 2.90–2.97 Å, La–Si 2.9 per nm² at 3.40 Å", "structure": {"cell_A": [[5.901, 0.0, 0.0], [0.0, 5.901, 0.0], [0.0, 0.0, 50.4]], "symbols": "As Mg Si As As Mg Si As As Mg Si As As Mg Si As As Mg Si As As Mg Si As As Mg Si As As Mg Si As As Mg Si As La S La S La S La S La S La S La S La S", "substrate_atoms": 36, "positions_from_the_learned_potential_A": [[1.15, 3.68, 7.62], [0.34, 5.65, 9.04], [2.47, 3.3, 9.31], [1.7, 1.44, 10.48], [4.2, 4.5, 10.38], [5.84, 2.93, 11.73], [2.97, 0.0, 11.85], [4.43, 1.27, 13.16], [1.45, 4.61, 13.1], [2.95, 2.95, 14.46], [0.0, 0.0, 14.46], [4.64, 4.43, 15.8], [1.26, 1.48, 15.8], [2.95, 0.0, 17.13], [0.0, 2.95, 17.13], [1.48, 4.21, 18.46], [4.43, 1.69, 18.46], [0.0, 0.0, 19.8], [2.95, 2.95, 19.8], [1.69, 1.48, 21.13], [4.21, 4.43, 21.13], [0.0, 2.95, 22.46], [2.95, 0.0, 22.46], [4.43, 1.26, 23.8], [1.48, 4.64, 23.8], [2.95, 2.95, 25.13], [0.0, 0.0, 25.13], [4.62, 4.46, 26.47], [1.26, 1.46, 26.46], [2.96, 0.04, 27.87], [5.9, 2.95, 27.75], [1.58, 4.07, 29.08], [4.45, 1.77, 29.15], [5.65, 5.59, 29.96], [2.87, 2.78, 30.67], [3.75, 4.85, 31.44], [5.16, 0.79, 42.54], [5.16, 3.74, 42.78], [5.16, 3.74, 39.75], [5.16, 0.79, 39.74], [5.18, 0.8, 36.85], [5.13, 3.75, 36.75], [5.11, 3.73, 33.75], [5.27, 0.84, 33.92], [2.21, 3.74, 42.54], [2.21, 0.79, 42.78], [2.21, 0.79, 39.75], [2.21, 3.74, 39.74], [2.19, 3.74, 36.88], [2.23, 0.78, 36.69], [2.33, 0.74, 33.4], [2.09, 3.67, 34.06]], "relaxed_positions_A": [[1.15, 3.68, 7.62], [0.34, 5.65, 9.04], [2.47, 3.3, 9.31], [1.7, 1.44, 10.48], [4.2, 4.5, 10.38], [5.84, 2.93, 11.73], [2.97, 0.0, 11.85], [4.43, 1.27, 13.16], [1.45, 4.61, 13.1], [2.95, 2.95, 14.46], [0.0, 0.0, 14.46], [4.64, 4.43, 15.8], [1.26, 1.48, 15.8], [2.95, 0.0, 17.13], [0.0, 2.95, 17.13], [1.48, 4.21, 18.46], [4.43, 1.69, 18.46], [0.0, 0.0, 19.8], [2.95, 2.95, 19.8], [1.69, 1.48, 21.13], [4.21, 4.43, 21.13], [0.0, 2.95, 22.46], [2.95, 0.0, 22.46], [4.43, 1.26, 23.8], [1.48, 4.64, 23.8], [2.95, 2.95, 25.13], [0.0, 0.0, 25.13], [4.62, 4.46, 26.48], [1.26, 1.46, 26.47], [2.96, 0.04, 27.87], [5.89, 2.95, 27.77], [1.58, 4.07, 29.09], [4.45, 1.77, 29.18], [5.66, 5.59, 29.96], [2.85, 2.77, 30.69], [3.74, 4.87, 31.44], [5.17, 0.79, 42.53], [5.17, 3.74, 42.78], [5.17, 3.74, 39.74], [5.17, 0.79, 39.73], [5.18, 0.79, 36.86], [5.15, 3.75, 36.72], [5.13, 3.73, 33.71], [5.27, 0.83, 33.97], [2.22, 3.74, 42.53], [2.22, 0.79, 42.78], [2.22, 0.79, 39.74], [2.22, 3.74, 39.73], [2.2, 3.74, 36.88], [2.24, 0.78, 36.67], [2.34, 0.74, 33.37], [2.11, 3.68, 34.08]], "largest_force_eV_per_A": 0.065}, "notes_on_the_results": {"known_limit": "Against measurements of liquid metals on crystals with a gap, this method's works of separation did worse than predicting no change. They are those of ideal, clean faces, and can be many times the measured ones, above all on diamond, SiC and nitrides. Our DFT code often warns that a k-mesh, which is shifted off Γ, lacks the crystal's symmetry. For 107 bulk crystals with that warning, the HSE06 gaps were within 0.1 eV of VASP's. Its effect on the slabs is untested. ", "warnings": ["MgSiAs₂'s bare levels, and so the dipole, are those of its partly filled plane, and may be far from a real surface's. So may the line-up, where the crystals hardly bond."]}, "run_times": ["structure search with the learned potential PET-MAD and D3 (52 atoms): 120 s on 16 vCPUs (Intel Xeon).", "r²SCAN+rVV10 potentials and edges of a bulk crystal in our DFT code (8 atoms): 14 s on 16 vCPUs (Intel Xeon).", "HSE06 band edges of a bulk crystal in our DFT code (8 atoms): 16 s on 16 vCPUs (AMD EPYC).", "r²SCAN+rVV10 relaxation of a slab in our DFT code, 3 runs (16 to 52 atoms): 37 to 102 s each on 16 vCPUs (Intel Xeon).", "r²SCAN+rVV10 single point of a slab in our DFT code, 3 runs (16 to 52 atoms): 23 to 135 s each on 16 vCPUs (AMD EPYC, Intel Xeon)."]}